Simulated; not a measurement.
{"reaction": "Ru(MeCp)2 + H → Ru(cyclo[C(CH2)CHCHCHCH])(MeCp) + H2", "what": "Abstraction in the gas: H takes H from C.", "abbreviations": {"MeCp": "methylcyclopentadienyl, C6H7"}, "about": "One reaction of two uncharged molecules in the gas. The first is a precursor for atomic layer or chemical vapour deposition, a fragment of one or the product of its earlier exchanges, and the other a co-reactant, etchant, by-product or radical that it may meet. Such reactions run where doses overlap, and are only analogues of those on a surface. The reaction was listed by rule, so the same pair may react faster in another way, and its molecules may never have been made. Each is taken as a monomer, though some, such as BH3 and many of Al's, dimerise. Formulas show which atoms are joined, and no multiple bonds.", "method": {"program": "PySCF 2.15.1, in Gaussian basis sets with density fitting. Elements beyond Kr have scalar-relativistic core potentials, and lighter ones no relativity.", "search": "The learned potential OrbMol-v2 searched each molecule's shapes, conformers and spins. It sought the path from random guesses with the bonds half made, and by drawing the free molecules together, and followed each saddle down on both sides. Isomers of one complex are taken to interconvert freely.", "structures": "The lowest few forms of each molecule and the lowest path's saddles were relaxed in ωB97X-D3(BJ), in def2-TZVP with def2-SVP on C and H. So were that path's intermediates, and the reactants' complex and the deepest one where the potential binds them by over 34 kJ/mol, in one whole spin. That functional also gave the harmonic vibrations (by finite differences), the dipoles, the Mayer bond orders and the Hirshfeld charges, whose free atoms are spherical, spin-restricted Hartree–Fock ones.", "energies": "Single points on those structures in def2-TZVPD, with no counterpoise correction. ωB97M-V is the main method, and each molecule has the spin that is lowest in it. Open shells are unrestricted, and so is a singlet saddle, pair's complex or molecule with a partly filled d shell, where ωB97X-D3(BJ) finds that lower. Those states were tested for stability only in that functional, from which the others start. The d⁰ molecules of Cr, Ru and Os were tested too, unless a doubt says otherwise, but are taken as open shells only where all four functionals prefer that by 8 kJ/mol or more, since exact exchange favours it. Other singlet molecules are restricted and untested. r²SCAN has no exact exchange, and usually puts barriers too low. Spin–orbit coupling is left out, but for the levels of free O, OH and halogen atoms, which are from separate first-order PBE0 runs in our DFT code.", "thermal_terms": "Ideal gases at 1 bar, of rigid rotors with unscaled harmonic vibrations, each in one conformer. The entropy of modes under about 100 cm⁻¹ is damped by Grimme's formula. All the methods share these terms.", "rates": "Transition-state theory from the free reactants over each saddle, with Eckart's tunnelling. That is in series with their meeting, as hard spheres 5 Å across, and with the products' parting, by detailed balance with such a meeting (or for a single product, with its falling apart at kT/h). They're forward rates, in the limit of high pressure, with any complex in a steady state. An error of 10 kJ/mol changes one eightfold at 300 °C. The shared entropies' error can be tenfold too, and isn't in the spread."}, "known_errors": ["Against measurements on small molecules, ωB97M-V missed three of our five marks. Its reaction enthalpies are off by 7 kJ/mol on average (8%) in 27 cases with no transition metal, which passed, and by 20 (24%) in 14 with one, which missed. Its 16 rates of abstraction are off threefold on average, which passed. Its 12 other rates are off twentyfold, and their changes between like cases by 106%, which missed. The worst are its only two of transition metals: Ti(NMe2)4 with NH3 is ten million times too slow, for no known reason, and Fe(CO)4 with H2, which changes spin, 20,000 times too fast. Its 20 activation energies are off by 7 kJ/mol (42%), which missed. In that order CCSD(T), which lacks that Ti case, is off by 6%, 16%, elevenfold, eightfold and 21%. Four more cases have no calculated rate. Nearly all the rates are of silanes and germanes, and none is of Mo, W, Ru, Rh or Ir, nor of an exchange between centres, a silylation, an addition to an oxo or a transfer of O.", "In 47 random cases with a rate, most of them small, a separate search from other random starts gave one over ten times higher in 1 (2%), by 300,000 times, and over ten times lower in 2.", "DFT refines only the potential's lowest saddle for a stage, unless that fails. "], "molecules": {"Ru(MeCp)2": {"spin": "singlet", "reacting_bonds": ["C–H 1.10 Å, order 0.96"], "charges_e": ["Ru +0.30", "C -0.11"], "dipole_D": 0.61, "symmetry_number": 2}, "H": {"spin": "doublet", "dipole_D": 0.0, "symmetry_number": 1}, "Ru(cyclo[C(CH2)CHCHCHCH])(MeCp)": {"spin": "doublet", "charges_e": ["Ru +0.30"], "dipole_D": 0.42, "symmetry_number": 1}, "H2": {"spin": "singlet", "reacting_bonds": ["H–H 0.76 Å, order 1.00"], "dipole_D": 0.0, "symmetry_number": 2}}, "reaction_enthalpy_at_298_K_kJ_mol": {"ωB97M-V": -41.0, "PW6B95-D3(BJ)": -49.2, "PBE0-D3(BJ)": -41.1, "r²SCAN-D4": -64.2, "range": "23.2 kJ/mol, 47% of their mean size", "signs": "agree"}, "of_which_zero_point_kJ_mol": -10.1, "reaction_entropy_at_298_K_J_mol_K": 24.4, "ωB97M-V_reaction_free_energy_at_1_bar_kJ_mol": {"100 °C": -50.1, "200 °C": -52.8, "300 °C": -55.6, "400 °C": -58.5}, "paths": [{"whole_spin": "doublet", "tries": 224, "path": "The lowest found. A lower one may exist.", "stages": [{"saddle_between": "the reactants' complex and the products' complex, by descents on the potential, whose saddle is like this one", "imaginary_mode_cm-1": "1433i", "enthalpy_over_the_free_reactants_at_298_K_kJ_mol": {"ωB97M-V": 33.0, "PW6B95-D3(BJ)": 22.3, "PBE0-D3(BJ)": 19.0, "r²SCAN-D4": 1.6, "range": "31.4 kJ/mol, 165% of their mean size", "signs": "too near zero to tell"}, "of_which_zero_point_kJ_mol": -6.4, "entropy_at_298_K_J_mol_K": -79.5, "parting": ["C–H 1.34 Å, order 0.49"], "forming": ["H–H 0.95 Å, order 0.49"], "charge_on_the_first_reactants_atoms_e": 0.02, "spin_on_them": 0.59, "structure_Å": "Ru 0.00 0.00 0.00; C -2.96 0.83 -1.15; H -3.06 -0.49 -1.31; H -3.59 1.03 -0.27; H -3.42 1.18 -2.09; C -1.54 1.20 -0.98; C -0.97 1.93 0.12; H -1.53 2.29 0.99; C 0.42 2.12 -0.13; H 1.12 2.66 0.51; C 0.73 1.51 -1.38; H 1.71 1.48 -1.86; C -0.47 0.93 -1.90; H -0.57 0.40 -2.85; C -2.20 -1.62 1.84; H -2.33 -2.52 2.45; H -2.94 -1.64 1.02; H -2.41 -0.74 2.47; C -0.80 -1.55 1.28; C -0.34 -2.14 0.06; H -0.97 -2.67 -0.66; C 1.06 -1.89 -0.07; H 1.70 -2.21 -0.89; C 1.48 -1.15 1.09; H 2.49 -0.81 1.30; C 0.33 -0.95 1.92; H 0.32 -0.42 2.87; H -3.16 -1.43 -1.44"}], "lowest_complexes_found": [{"what": "the reactants' complex", "enthalpy_over_the_free_reactants_at_298_K_kJ_mol": {"ωB97M-V": 2.2, "PW6B95-D3(BJ)": 0.7, "PBE0-D3(BJ)": -0.2, "r²SCAN-D4": -1.4, "range": "3.6 kJ/mol, of values near zero", "signs": "too near zero to tell"}, "entropy_at_298_K_J_mol_K": -54.3, "parting": ["C–H 1.10 Å, order 0.96"], "forming": ["H–H 5.48 Å, order 0.00"], "charge_on_the_first_reactants_atoms_e": -0.02, "spin_on_them": 0.04}]}], "rates": {"°C": [100, 200, 300, 400], "log10_rate_constant_cm3_per_molecule_and_s": {"ωB97M-V": [-14.6, -13.7, -13.0, -12.5], "PW6B95-D3(BJ)": [-13.1, -12.5, -12.1, -11.7], "PBE0-D3(BJ)": [-12.7, -12.2, -11.8, -11.5], "r²SCAN-D4": [-10.5, -10.4, -10.3, -10.2], "range": [4.1, 3.3, 2.7, 2.3]}, "ωB97M-V_log10_chance_per_collision": [-5.9, -5.1, -4.5, -4.0], "ωB97M-V_limited_at_300_°C_by": "a saddle", "ωB97M-V_tunnelling_factor_at_the_highest_saddle": [4.3, 2.4, 1.8, 1.5]}, "run_times": ["search over shapes, conformers and spins, with the learned potential OrbMol-v2, 2 runs (26 to 27 atoms): 186 to 239 s each on 16 vCPUs (AMD EPYC).", "ωB97X-D3(BJ) relaxations and vibrations, and single points in four functionals, in PySCF, 2 runs (26 to 27 atoms): 5,240 to 9,373 s each on 8 vCPUs (Intel Xeon).", "ωB97X-D3(BJ) relaxations and vibrations, and single points in four functionals, in PySCF, 2 runs (1 to 2 atoms): 3 to 8 s each on 4 vCPUs (AMD EPYC).", "search over shapes, conformers and spins, with the learned potential OrbMol-v2 (2 atoms): 12 s on 4 vCPUs (Intel Xeon).", "search for a reaction's path, with the learned potential OrbMol-v2, 2 runs (28 atoms): 1,275 to 1,629 s each on 16 vCPUs (AMD EPYC).", "ωB97X-D3(BJ) saddle search and vibrations, and single points in four functionals, in PySCF (28 atoms): 6,330 s on 8 vCPUs (AMD EPYC).", "ωB97X-D3(BJ) relaxation of a complex, its vibrations, and single points in four functionals, in PySCF (28 atoms): 11,742 s on 8 vCPUs (Intel Xeon)."]}